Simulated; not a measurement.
{"property": "segregation of a dopant, solute or vacancy to a planar fault", "host": "InAs", "host_structure": "zinc-blende", "fault": "intrinsic stacking fault on (1 1 1)", "guest": "Y on a site of In, neutral", "series": ["Guests on sites of In at the intrinsic stacking fault on (1 1 1) in zinc-blende InAs"], "definition": "A segregation energy is that of the cell with the guest at a site, less that with it at the reference, 13.7 Å from the fault's middle. A negative one means that the fault binds the guest. The record is for this charge alone, which needn't be the stable one.", "method": "r²SCAN in VASP 6.6.1, with plane waves and PAW, in a fixed periodic cell of 192 sites, in which the faults lie 28 Å apart and the guest 15.0 Å from its images. The learned potential PET-MAD, which knows no charge, relaxed 20 starts, with the guest or its neighbours pushed off each site. r²SCAN relaxed every atom, from each ideal site, shaken and without symmetry. It took the PAW files As, In and Y_sv, and our own optimiser moved the atoms. Any Bader charges are critic2's, on VASP's grid, and any moments are within the PAW spheres. The plane waves had a cutoff of 350 eV, with Gaussian smearing of 0.01 eV, and energies are taken to zero width. The k-mesh was 2×2×1, shifted off Γ. Each final structure was run with and without spin, unless it had closed shells and a gap of over 0.4 eV, and the lower state kept. HSE06 and PBEsol repeated the main sites as single points on r²SCAN's structures, at 350 and 350 eV. The structures were scaled by 0.999 for PBEsol, which brings the pure host to that functional's own volume. HSE06 began from r²SCAN's spin, at the one k-point (¼, ¼, ¼) and with a coarser grid for the orbitals, and its energies add r²SCAN's change from those to its own mesh and grid. There is no spin–orbit coupling, and no vibration or temperature. Neighbours are listed out to 3.24 Å, or to 1.22 times the nearest one's distance if that is more. The clean fault's and the perfect crystal's values are from smaller cells, with their own meshes and cutoffs.", "known_errors": "No segregation energy has been checked against a measurement. Wider or longer cells moved ten guests' energies by 0.003 eV (3%) on average, and at most by 0.019. A search with about three times the starts, and harder shakes, changed one of 32 cases drawn at random by over 0.01 eV: an interstitial H, by 0.08. None of those guests had a lone pair. Any checks and tests that are quoted were made in another program, our DFT code, on like cells. On 33 cases in semiconductors, the two programs' segregation energies differed on average by 0.005 eV (2%) in r²SCAN and 0.004 (2%) in HSE06, and at most by 0.04 of 1.5 eV.", "segregation_energy_on_the_site_nearest_the_fault's_middle_eV": {"r2SCAN": -0.109, "HSE06": -0.102, "PBEsol": -0.116}, "agreement": "The methods agree on the sign. They span 0.014, or 13% of their mean size.", "sites": [{"height_ang": 0.44, "segregation_energy_eV": {"r2SCAN": -0.109, "HSE06": -0.102, "PBEsol": -0.116}, "r2SCAN": {"without_the_guest": {"stacking": "hexagonal", "neighbours_ang": "3 As at 2.656, 1 As at 2.662"}, "neighbours_ang": "3 As at 2.766, 1 As at 2.772", "move_off_the_site_ang": 0.05, "bader_charge_e": 1.8, "gap_on_a_mesh_that_misses_the_band_edges_eV": 1.29}}, {"height_ang": -3.11, "segregation_energy_eV": {"r2SCAN": -0.063, "HSE06": -0.059, "PBEsol": -0.072}, "r2SCAN": {"without_the_guest": {"stacking": "hexagonal", "neighbours_ang": "3 As at 2.656, 1 As at 2.663"}, "neighbours_ang": "1 As at 2.756, 3 As at 2.765", "move_off_the_site_ang": 0.01, "bader_charge_e": 1.8, "gap_on_a_mesh_that_misses_the_band_edges_eV": 1.28}}, {"height_ang": 3.99, "segregation_energy_eV": {"r2SCAN": -0.056}, "r2SCAN": {"without_the_guest": {"stacking": "cubic", "neighbours_ang": "4 As at 2.654"}, "neighbours_ang": "3 As at 2.763, 1 As at 2.779", "move_off_the_site_ang": 0.07, "bader_charge_e": 1.8, "gap_on_a_mesh_that_misses_the_band_edges_eV": 1.28}}, {"height_ang": 11.07, "segregation_energy_eV": {"r2SCAN": -0.001}, "r2SCAN": {"without_the_guest": {"stacking": "cubic", "neighbours_ang": "4 As at 2.654"}, "neighbours_ang": "4 As at 2.764", "move_off_the_site_ang": 0.01, "bader_charge_e": 1.8, "gap_on_a_mesh_that_misses_the_band_edges_eV": 1.27}}, {"height_ang": -13.73, "role": "the reference", "stands_at_eV": 0.0, "r2SCAN": {"without_the_guest": {"stacking": "cubic", "neighbours_ang": "4 As at 2.654"}, "neighbours_ang": "4 As at 2.764", "move_off_the_site_ang": 0.01, "bader_charge_e": 1.8, "gap_on_a_mesh_that_misses_the_band_edges_eV": 1.27}}], "change_in_the_fault's_energy_for_each_percent_of_those_sites_mJ_per_m2": {"about": "It's an estimate for dilute guests spread at random, with no segregation. One part sums the energies on the 3 atomic planes of In nearest the fault, and is uncertain by about 0.1, from the reference alone. The other is from the fault's own stress, as each per cent changes the lattice by +0.06%, taken as alike along all axes.", "r2SCAN": -2.0, "its_parts": {"from_the_sites": -2.2, "from_the_lattice": 0.2}}, "relaxation_volume_at_the_reference_from_the_cell's_pressure_r2SCAN_ang3": 10.3, "clean_fault_r2SCAN": {"energy_mJ_per_m2": 27.8, "expansion_along_the_normal_ang": 0.015, "volume_for_each_site_ang3": 28.82}, "perfect_crystal_r2SCAN": {"space_group": "F-43m (216)", "unstrained_cell_to_which_the_indices_refer": {"a_ang": 6.131, "b_ang": 6.131, "c_ang": 6.131, "alpha": 90.0, "beta": 90.0, "gamma": 90.0}, "bulk_modulus_at_fixed_shape_and_sites_GPa": 59, "unstrained_gap_on_its_own_denser_mesh_eV": 0.04}, "structures_r2SCAN": {"about": "The atoms are those nearest the guest, in Å from it, with z along the fault's normal.", "cell_ang": [[13.006, -7.509, 0.0], [0.0, 15.018, 0.0], [0.0, 0.0, 28.333]], "at_a_height_of_0.44_ang": ["Y 0.000 0.000 0.000", "As 2.271 -1.312 -0.877", "As -2.270 -1.312 -0.878", "As -0.001 2.623 -0.878", "As 0.000 -0.001 2.772", "In -2.202 -1.271 -3.525", "In 2.204 -1.272 -3.525", "In 0.001 2.544 -3.525", "As 0.001 0.000 -4.349", "In 2.177 3.800 0.043", "In 4.380 -0.016 0.043", "In -2.203 -3.787 0.044", "In -4.380 -0.015 0.044", "In 2.202 -3.788 0.044", "In -2.179 3.801 0.043", "In 0.000 2.507 3.622", "In 2.172 -1.255 3.622", "In -2.173 -1.256 3.623"], "at_the_reference": ["Y 0.000 0.000 0.000", "As -2.253 1.302 -0.930", "As 0.001 0.001 2.764", "As 2.254 1.302 -0.929", "As 0.000 -2.603 -0.929", "In -2.176 -3.791 -0.012", "In -4.371 0.012 -0.012", "In 2.196 3.781 -0.012", "In 4.372 0.012 -0.012", "In 2.176 -3.792 -0.012", "In -2.196 3.782 -0.012", "In -2.179 -1.257 3.578", "In 2.181 -1.258 3.578", "In 0.000 2.518 3.578", "In 2.199 1.269 -3.573", "In 0.001 -2.538 -3.574", "In -2.198 1.270 -3.573"]}, "run_times": ["r²SCAN relaxation of the perfect crystal, in VASP (2 atoms): 139 s on 16 vCPUs (AMD EPYC).", "r²SCAN relaxation of a fault, with single points of it and of the perfect crystal, in VASP (16 atoms): 176 s on 32 vCPUs (AMD EPYC).", "a search of a guest's sites and forms on the learned potential PET-MAD (192 atoms): 75 s on 16 vCPUs (Intel Xeon).", "r²SCAN runs of the wide cell without a guest, in VASP, 2 runs (192 atoms): 713 to 2,440 s each on 32 vCPUs (AMD EPYC).", "r²SCAN relaxation and single point of a guest at one site, in VASP, 5 runs (192 atoms): 1,422 to 2,097 s each on 32 vCPUs (AMD EPYC).", "HSE06 single points on r²SCAN's structures, in VASP, 3 runs (192 atoms): 3,204 to 3,598 s each on 32 vCPUs (AMD EPYC).", "PBEsol search for the perfect crystal's volume, in VASP (2 atoms): 15 s on 16 vCPUs (AMD EPYC).", "PBEsol single points on r²SCAN's structures, in VASP, 3 runs (192 atoms): 332 to 376 s each on 32 vCPUs (AMD EPYC)."]}